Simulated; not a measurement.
{"material": "I4/mmm SrO₂(001) on Fm-3m NaI(100)", "family": "junctions of semiconductors and insulators", "design": {"substrate": "NaI", "film": "SrO2", "fit": 1}, "method": "One abrupt interface between two stoichiometric slabs in vacuum, at 0 K, with the film strained to the substrate. Indices are on the axes of each space group's standard setting. Each crystal was relaxed beforehand in r²SCAN+rVV10 in VASP. The learned potential PET-MAD ranked its faces and endings, and with D3 chose the arrangement, and but for magnetic metals and some other magnets set the film's thinning and inner displacements and each slab's far face, which DFT holds as they are. r²SCAN+rVV10 in our DFT code (PAW, 480 eV, dipole correction) relaxed up to 6 Å on each side of the interface, and the same atoms of each slab alone, for up to three pairs of endings. The values are those of the pair with the highest work of separation less the cost of its two cuts, which is the potential's less what the bare slabs gain in DFT. Band edges are those of the unstrained bulk crystals in HSE06, plus any spin–orbit shift from r²SCAN in VASP, lined up by the atoms' potentials in each slab's middle, and followed to the interface along any field there.", "check_against_measurements": {"summary": "The valence offsets were compared with published measurements on 103 pairs, whatever face was measured, and the conduction offsets on 40, many of them derived from measured gaps. They were 0.91 and 0.93 eV off (root mean square). Half of the valence offsets were within 0.38 eV, but 19 missed by over 1 eV, and the worst by 3.9 eV. Sorted afterwards, those with a face that is said to be made neutral by a partly filled plane, or with a warning of a field, did no better than predicting no change, and those with a gap of over 6 eV were about 1.2 eV off. The work and the dipole are unchecked. About a fifth of the library was added after this comparison: most of its magnets, ordered alloys and semimetals, every crystal of over 24 atoms, and those with Pr, Nd or a noble gas.", "properties": {"valence offset": {"bar": "missed, with a mean error in a change of 0.92 eV, against a bar of 0.35 and 1.76 for predicting no change", "least_change_taken_as_resolved": "0.95 eV"}, "conduction offset": {"bar": "missed, with a mean error in a change of 0.70 eV, against a bar of 0.35 and 1.42 for predicting no change", "least_change_taken_as_resolved": "0.95 eV"}}}, "known_limit": "Our DFT code often warns that a k-mesh, which is shifted off Γ, lacks the crystal's symmetry. For 107 bulk crystals with that warning, the HSE06 gaps were within 0.1 eV of VASP's. Its effect on the slabs is untested.", "warnings": ["Nothing tests how far the two crystals would react in time, or whether this interface could be grown. Other faces, endings or oxygen contents can give very different values."], "substrate": {"formula": "NaI", "space_group": "Fm-3m", "lattice_lengths_A": [6.381, 6.381, 6.381], "face": "(100)", "cells_in_the_ending": 1, "outer_planes_before_relaxing": "NaI, NaI at 3.2 Å", "on_the_relaxed_bare_face": "each element's outermost atom lies at a depth of 0.0 Å for I and 0.2 Å for Na", "hse06_gap_eV": 4.47, "r2scan_rvv10_gap_without_spin_orbit_coupling_eV": 4.49, "spin_orbit_coupling_included": true, "bare_ionisation_energy_eV": 6.15, "bare_electron_affinity_eV": 1.68}, "film": {"formula": "SrO2", "space_group": "I4/mmm", "lattice_lengths_A": [3.532, 3.532, 6.64], "face": "(001)", "cells_in_the_ending": 1, "outer_planes_before_relaxing": "O, Sr at 0.7 Å, O at 1.5 Å", "on_the_relaxed_bare_face": "each element's outermost atom lies at a depth of 0.0 Å for O and 0.8 Å for Sr", "note": "The lattice lengths are the unstrained crystal's, and the bare levels the strained film's.", "hse06_gap_eV": 4.7, "r2scan_rvv10_gap_without_spin_orbit_coupling_eV": 3.46, "spin_orbit_coupling_included": true, "bare_ionisation_energy_eV": 6.01, "bare_electron_affinity_eV": 1.31}, "fit": "8 cells of SrO₂(001) on 5 of NaI(100), with [1-10] along [01-3], in 101.8 Å² and 204 atoms; the film is strained by +1.0% and +1.0% in the plane and −0.2% along its normal", "values": {"valence_offset_eV": -0.24, "conduction_offset_eV": -0.01, "work_of_separation_J_per_m2": 0.28, "shortest_distance_across_A": 2.48, "interface_dipole_eV": -0.38, "alignment": "between types I and II, as the two conduction edges are nearly level"}, "standard_errors": {}, "definitions": {"valence_offset_eV": "The film's valence edge less the substrate's.", "conduction_offset_eV": "The film's conduction edge less the substrate's.", "work_of_separation_J_per_m2": "The energy to part the interface into two relaxed slabs, with the film still strained.", "shortest_distance_across_A": "The shortest distance between an atom of the substrate and one of the film.", "interface_dipole_eV": "How far joining raises the film's levels against the substrate's, from where a common vacuum level puts them."}, "search": ["the learned potential PET-MAD, with D3's dispersion, relaxed 32 placings, and has a work of separation of 0.29 J/m² for this one", "NaI ends, before relaxing and in one cell of its face, in NaI, NaI at 3.2 Å", "SrO₂ ends, before relaxing and in one cell of its face, in O, Sr at 0.7 Å, O at 1.5 Å"], "other_endings": [], "bonding": "shortest distance across 2.48 Å (O–Na, the film's atom first); contacts within 1.17 times their covalent radii and 0.7 Å of both atoms' shortest: O–Na 2.0 per nm² at 2.48–2.54 Å, Sr–I 2.0 per nm² at 3.55–3.59 Å, Sr–Na 2.0 per nm² at 3.98 Å", "structure": {"cell_A": [[4.512, 9.024, 0.0], [-9.024, 4.512, 0.0], [0.0, 0.0, 50.4]], "symbols": "Na I Na I Na I Na I Na I Na I Na I Na I Na I Na I Na I Na I Na I Na I Na I Na I Na I Na I Na I Na I Na I Na I Na I Na I Na I Na I Na I Na I Na I Na I O Sr O O Sr O O Sr O O Sr O O Sr O O Sr O O Sr O O Sr O O Sr O O Sr O O Sr O O Sr O O Sr O O Sr O O Sr O O Sr O O Sr O O Sr O O Sr O O Sr O O Sr O O Sr O O Sr O O Sr O O Sr O O Sr O O Sr O O Sr O O Sr O O Sr O O Sr O O Sr O O Sr O O Sr O O Sr O O Sr O O Sr O O Sr O O Sr O O Sr O O Sr O O Sr O O Sr O O Sr O O Sr O O Sr O O Sr O O Sr O", "substrate_atoms": 60, "positions_from_the_learned_potential_A": [[-2.25, 6.77, 6.93], [-4.51, 4.51, 6.75], [-4.5, 4.52, 9.96], [-2.25, 6.77, 10.03], [-2.26, 6.77, 13.19], [-4.51, 4.51, 13.19], [-4.51, 4.51, 16.38], [-2.26, 6.77, 16.38], [-2.26, 6.76, 19.55], [-4.52, 4.51, 19.62], [-4.64, 4.45, 22.94], [-2.25, 6.76, 22.75], [-2.25, 11.28, 6.93], [-4.51, 9.02, 6.75], [-4.5, 9.03, 9.96], [-2.25, 11.28, 10.03], [-2.26, 11.28, 13.19], [-4.51, 9.02, 13.19], [-4.51, 9.02, 16.38], [-2.26, 11.28, 16.38], [-2.23, 11.26, 19.54], [-4.52, 9.02, 19.53], [-4.48, 8.94, 22.6], [-2.28, 11.2, 22.74], [-6.76, 6.77, 6.93], [-9.02, 4.51, 6.75], [-9.01, 4.52, 9.96], [-6.77, 6.77, 10.03], [-6.77, 6.77, 13.19], [0.0, 0.0, 13.19], [0.0, 0.0, 16.38], [-6.77, 6.77, 16.38], [-6.77, 6.74, 19.53], [4.5, 9.02, 19.54], [4.49, 9.01, 22.65], [-6.85, 6.74, 22.69], [2.26, 6.77, 6.93], [0.01, 4.51, 6.75], [0.01, 4.52, 9.96], [2.26, 6.77, 10.03], [2.26, 6.77, 13.19], [0.0, 4.51, 13.19], [0.0, 4.51, 16.38], [2.26, 6.77, 16.38], [2.25, 6.78, 19.53], [-0.0, 4.51, 19.52], [-0.03, 4.57, 22.56], [2.32, 6.77, 22.7], [-2.25, 2.26, 6.93], [0.01, 9.02, 6.75], [0.01, 9.03, 9.96], [-2.25, 2.26, 10.03], [-2.26, 2.26, 13.19], [0.0, 9.02, 13.19], [0.0, 9.02, 16.38], [-2.26, 2.26, 16.38], [-2.3, 2.25, 19.54], [-0.0, 9.01, 19.62], [0.08, 9.08, 22.99], [-2.28, 2.33, 22.74], [-4.07, 6.2, 43.65], [-6.32, 7.33, 42.85], [-4.07, 6.21, 42.14], [-6.33, 7.34, 40.31], [0.44, 3.95, 39.56], [-6.32, 7.34, 38.83], [0.45, 3.95, 37.01], [-6.32, 7.34, 36.26], [0.45, 3.95, 35.51], [-6.32, 7.34, 33.7], [0.45, 3.95, 32.95], [-6.32, 7.34, 32.2], [0.45, 3.95, 30.39], [-6.32, 7.34, 29.67], [0.42, 3.94, 28.91], [-6.26, 7.37, 27.18], [0.47, 3.93, 26.46], [-6.31, 7.36, 25.67], [-1.82, 10.71, 43.65], [-4.07, 11.84, 42.85], [-1.81, 10.72, 42.14], [-4.08, 11.85, 40.31], [2.7, 8.47, 39.56], [-4.06, 11.85, 38.83], [2.71, 8.47, 37.01], [-4.06, 11.85, 36.26], [2.71, 8.47, 35.51], [-4.06, 11.85, 33.7], [2.71, 8.47, 32.95], [-4.06, 11.85, 32.2], [2.71, 8.47, 30.39], [-4.06, 11.87, 29.64], [2.67, 8.5, 28.9], [-4.09, 11.89, 27.07], [2.69, 8.44, 26.35], [-4.08, 11.89, 25.57], [-2.94, 2.82, 43.65], [-5.2, 3.95, 42.85], [-2.94, 2.82, 42.14], [-5.2, 3.96, 40.31], [-7.45, 5.08, 39.56], [-5.19, 3.95, 38.83], [-7.44, 5.08, 37.01], [-5.19, 3.95, 36.26], [-7.44, 5.08, 35.51], [-5.19, 3.95, 33.7], [-7.44, 5.08, 32.95], [-5.19, 3.95, 32.2], [-7.44, 5.08, 30.39], [-5.18, 3.95, 29.64], [-7.42, 5.08, 28.9], [-5.15, 3.96, 26.93], [-7.42, 5.11, 26.36], [-5.13, 4.02, 25.42], [0.44, 3.94, 43.65], [-1.81, 5.07, 42.85], [0.45, 3.95, 42.14], [-1.82, 5.08, 40.31], [-4.07, 6.21, 39.56], [-1.8, 5.08, 38.83], [-4.06, 6.21, 37.01], [-1.8, 5.08, 36.26], [-4.06, 6.21, 35.51], [-1.81, 5.08, 33.7], [-4.06, 6.21, 32.95], [-1.8, 5.08, 32.2], [-4.06, 6.21, 30.39], [-1.81, 5.08, 29.65], [-4.05, 6.21, 28.9], [-1.8, 5.02, 27.1], [-4.04, 6.24, 26.37], [-1.77, 5.07, 25.59], [-0.69, 7.33, 43.65], [-2.94, 8.46, 42.85], [-0.68, 7.33, 42.14], [-2.95, 8.47, 40.31], [-5.2, 9.59, 39.56], [-2.93, 8.47, 38.83], [-5.19, 9.59, 37.01], [-2.93, 8.47, 36.26], [-5.19, 9.59, 35.51], [-2.93, 8.47, 33.7], [-5.19, 9.59, 32.95], [-2.93, 8.47, 32.2], [-5.19, 9.59, 30.39], [-2.94, 8.48, 29.64], [-5.19, 9.64, 28.91], [-2.94, 8.53, 27.08], [-5.22, 9.62, 26.45], [-3.0, 8.49, 25.57], [2.7, 8.46, 43.65], [0.44, 9.59, 42.85], [2.7, 8.46, 42.14], [0.44, 9.6, 40.31], [-1.81, 10.72, 39.56], [0.45, 9.59, 38.83], [-1.81, 10.72, 37.01], [0.45, 9.59, 36.26], [-1.8, 10.72, 35.51], [0.45, 9.59, 33.7], [-1.8, 10.72, 32.95], [0.45, 9.59, 32.2], [-1.81, 10.72, 30.39], [0.44, 9.6, 29.64], [-1.79, 10.76, 28.89], [0.42, 9.58, 26.91], [-1.84, 10.74, 26.23], [0.39, 9.53, 25.41], [-7.46, 5.07, 43.65], [-0.68, 1.69, 42.85], [-7.45, 5.08, 42.14], [-0.69, 1.7, 40.31], [-2.94, 2.83, 39.56], [-0.68, 1.7, 38.83], [-2.93, 2.83, 37.01], [-0.68, 1.7, 36.26], [-2.93, 2.83, 35.51], [-0.68, 1.7, 33.7], [-2.93, 2.83, 32.95], [-0.68, 1.7, 32.2], [-2.93, 2.83, 30.39], [-0.69, 1.69, 29.65], [-2.97, 2.82, 28.89], [-0.63, 1.65, 27.09], [-2.9, 2.81, 26.25], [-0.67, 1.67, 25.58], [-5.2, 9.58, 43.65], [1.57, 6.2, 42.85], [-5.19, 9.59, 42.14], [1.56, 6.21, 40.31], [-0.69, 7.34, 39.56], [1.58, 6.21, 38.83], [-0.68, 7.34, 37.01], [1.58, 6.21, 36.26], [-0.68, 7.34, 35.51], [1.58, 6.21, 33.7], [-0.68, 7.34, 32.95], [1.58, 6.21, 32.2], [-0.68, 7.34, 30.39], [1.57, 6.22, 29.67], [-0.71, 7.38, 28.9], [1.51, 6.2, 27.16], [-0.71, 7.3, 26.36], [1.55, 6.19, 25.66]], "relaxed_positions_A": [[-2.25, 6.77, 6.93], [-4.51, 4.51, 6.75], [-4.5, 4.52, 9.96], [-2.25, 6.77, 10.03], [-2.26, 6.77, 13.19], [-4.51, 4.51, 13.19], [-4.51, 4.51, 16.38], [-2.26, 6.77, 16.38], [-2.26, 6.77, 19.58], [-4.52, 4.51, 19.62], [-4.64, 4.44, 22.99], [-2.25, 6.76, 22.79], [-2.25, 11.28, 6.93], [-4.51, 9.02, 6.75], [-4.5, 9.03, 9.96], [-2.25, 11.28, 10.03], [-2.26, 11.28, 13.19], [-4.51, 9.02, 13.19], [-4.51, 9.02, 16.38], [-2.26, 11.28, 16.38], [-2.23, 11.27, 19.56], [-4.52, 9.02, 19.52], [-4.48, 8.93, 22.61], [-2.28, 11.2, 22.76], [-6.76, 6.77, 6.93], [-9.02, 4.51, 6.75], [-9.01, 4.52, 9.96], [-6.77, 6.77, 10.03], [-6.77, 6.77, 13.19], [0.0, 0.0, 13.19], [0.0, 0.0, 16.38], [-6.77, 6.77, 16.38], [-6.77, 6.74, 19.54], [4.5, 9.02, 19.54], [4.49, 9.01, 22.67], [-6.85, 6.74, 22.71], [2.26, 6.77, 6.93], [0.01, 4.51, 6.75], [0.01, 4.52, 9.96], [2.26, 6.77, 10.03], [2.26, 6.77, 13.19], [0.0, 4.51, 13.19], [0.0, 4.51, 16.38], [2.26, 6.77, 16.38], [2.25, 6.78, 19.55], [-0.0, 4.5, 19.51], [-0.03, 4.58, 22.57], [2.32, 6.77, 22.72], [-2.25, 2.26, 6.93], [0.01, 9.02, 6.75], [0.01, 9.03, 9.96], [-2.25, 2.26, 10.03], [-2.26, 2.26, 13.19], [0.0, 9.02, 13.19], [0.0, 9.02, 16.38], [-2.26, 2.26, 16.38], [-2.29, 2.25, 19.57], [-0.0, 9.01, 19.62], [0.08, 9.09, 23.02], [-2.27, 2.34, 22.76], [-4.07, 6.2, 43.64], [-6.33, 7.33, 42.84], [-4.07, 6.21, 42.13], [-6.33, 7.34, 40.31], [0.44, 3.96, 39.56], [-6.32, 7.34, 38.82], [0.45, 3.96, 37.01], [-6.32, 7.34, 36.26], [0.45, 3.96, 35.51], [-6.32, 7.34, 33.69], [0.45, 3.96, 32.94], [-6.32, 7.34, 32.2], [0.45, 3.96, 30.38], [-6.32, 7.34, 29.66], [0.43, 3.93, 28.91], [-6.27, 7.38, 27.18], [0.46, 3.93, 26.46], [-6.31, 7.36, 25.68], [-1.82, 10.71, 43.64], [-4.07, 11.84, 42.84], [-1.81, 10.72, 42.13], [-4.08, 11.85, 40.31], [2.69, 8.47, 39.56], [-4.06, 11.85, 38.82], [2.7, 8.47, 37.01], [-4.06, 11.85, 36.26], [2.7, 8.47, 35.51], [-4.06, 11.85, 33.69], [2.7, 8.47, 32.94], [-4.06, 11.85, 32.2], [2.7, 8.47, 30.38], [-4.06, 11.87, 29.63], [2.66, 8.49, 28.9], [-4.09, 11.9, 27.09], [2.69, 8.44, 26.37], [-4.07, 11.89, 25.58], [-2.95, 2.82, 43.64], [-5.2, 3.95, 42.84], [-2.94, 2.82, 42.13], [-5.21, 3.96, 40.31], [-7.46, 5.08, 39.56], [-5.19, 3.96, 38.82], [-7.45, 5.08, 37.01], [-5.19, 3.96, 36.26], [-7.45, 5.08, 35.51], [-5.19, 3.96, 33.69], [-7.45, 5.08, 32.94], [-5.19, 3.96, 32.2], [-7.45, 5.08, 30.38], [-5.18, 3.95, 29.63], [-7.41, 5.07, 28.9], [-5.15, 3.97, 26.95], [-7.42, 5.11, 26.38], [-5.14, 4.01, 25.44], [0.44, 3.95, 43.64], [-1.82, 5.08, 42.84], [0.44, 3.95, 42.13], [-1.82, 5.09, 40.31], [-4.07, 6.21, 39.56], [-1.81, 5.08, 38.82], [-4.06, 6.21, 37.01], [-1.81, 5.08, 36.26], [-4.06, 6.21, 35.51], [-1.81, 5.08, 33.69], [-4.06, 6.21, 32.94], [-1.81, 5.08, 32.2], [-4.06, 6.21, 30.38], [-1.81, 5.08, 29.64], [-4.05, 6.2, 28.9], [-1.8, 5.02, 27.11], [-4.04, 6.25, 26.39], [-1.78, 5.07, 25.61], [-0.69, 7.33, 43.64], [-2.94, 8.46, 42.84], [-0.68, 7.34, 42.13], [-2.95, 8.47, 40.31], [-5.2, 9.6, 39.56], [-2.94, 8.47, 38.82], [-5.19, 9.6, 37.01], [-2.94, 8.47, 36.26], [-5.19, 9.6, 35.51], [-2.94, 8.47, 33.69], [-5.19, 9.6, 32.94], [-2.94, 8.47, 32.2], [-5.19, 9.6, 30.38], [-2.94, 8.48, 29.63], [-5.18, 9.64, 28.91], [-2.95, 8.53, 27.09], [-5.22, 9.63, 26.45], [-2.98, 8.48, 25.59], [2.69, 8.46, 43.64], [0.44, 9.59, 42.84], [2.7, 8.46, 42.13], [0.43, 9.6, 40.31], [-1.82, 10.72, 39.56], [0.45, 9.6, 38.82], [-1.81, 10.72, 37.01], [0.45, 9.6, 36.26], [-1.81, 10.72, 35.51], [0.45, 9.6, 33.69], [-1.81, 10.72, 32.94], [0.45, 9.6, 32.2], [-1.81, 10.72, 30.38], [0.43, 9.6, 29.63], [-1.79, 10.76, 28.89], [0.41, 9.58, 26.94], [-1.84, 10.74, 26.25], [0.4, 9.54, 25.43], [-7.46, 5.07, 43.64], [-0.69, 1.69, 42.84], [-7.45, 5.08, 42.13], [-0.69, 1.7, 40.31], [-2.95, 2.83, 39.56], [-0.68, 1.7, 38.82], [-2.94, 2.83, 37.01], [-0.68, 1.7, 36.26], [-2.94, 2.83, 35.51], [-0.68, 1.7, 33.69], [-2.94, 2.83, 32.94], [-0.68, 1.7, 32.2], [-2.94, 2.83, 30.38], [-0.69, 1.69, 29.63], [-2.97, 2.8, 28.89], [-0.64, 1.65, 27.1], [-2.9, 2.81, 26.27], [-0.67, 1.67, 25.6], [-5.2, 9.59, 43.64], [1.57, 6.2, 42.84], [-5.2, 9.59, 42.13], [1.56, 6.21, 40.31], [-0.69, 7.34, 39.56], [1.58, 6.21, 38.82], [-0.68, 7.34, 37.01], [1.58, 6.21, 36.26], [-0.68, 7.34, 35.51], [1.58, 6.21, 33.69], [-0.68, 7.34, 32.94], [1.58, 6.21, 32.2], [-0.68, 7.34, 30.38], [1.57, 6.22, 29.65], [-0.71, 7.37, 28.9], [1.51, 6.19, 27.17], [-0.71, 7.3, 26.38], [1.55, 6.19, 25.67]], "largest_force_eV_per_A": 0.016}, "run_times": ["structure search with the learned potential PET-MAD and D3 (204 atoms): 236 s on 16 vCPUs (Intel Xeon).", "r²SCAN+rVV10 potentials and edges of a bulk crystal in our DFT code, 2 runs (2 to 3 atoms): 7 s each on 16 vCPUs (Intel Xeon).", "HSE06 band edges of a bulk crystal in our DFT code, 2 runs (2 to 3 atoms): 5 to 8 s each on 16 vCPUs (AMD EPYC, Intel Xeon).", "r²SCAN+rVV10 relaxation of a slab in our DFT code, 3 runs (60 to 204 atoms): 25 to 1,086 s each on 16 vCPUs (AMD EPYC, Intel Xeon).", "r²SCAN+rVV10 single point of a slab in our DFT code, 3 runs (60 to 204 atoms): 22 to 517 s each on 16 vCPUs (AMD EPYC, Intel Xeon)."]}